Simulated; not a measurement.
{"series": "added HX (4.1 per nm², or 8 for each (1×1) cell of the unreconstructed face), on hydroxylated bixbyite Y₂O₃(111), with 3.1 bridging OH per nm²", "what_changes": "the halogen X", "about": "These values are gathered from the members' own records, and the series may have further members that aren't given here. A pair of members is compared in the methods that have both. The methods disagree on it if two put it in opposite orders, each by more than any stated margin, and it's otherwise too close to tell if one is within that margin. Signs are counted likewise. A percentage is null where the mean size is within the margin. Agreement between methods doesn't show that they're right.", "quantities": [{"quantity": "the mean energy of HX(g) → HX(surface, split or whole), in eV", "methods_and_checks": ["r²SCAN+rVV10, on the lowest structures that a search on learned potentials and DFT's relaxations found. A mean or a change counts from the starting surface. RPBE, rev-vdW-DF2 and HSE06 are single points on the r²SCAN+rVV10 structures and lattice, and of those only rev-vdW-DF2 has dispersion. The cell keeps the untreated lattice, so a modified layer can be strained. Energies have no zero-point, thermal or spin–orbit terms, and none is a barrier. These values haven't been checked against measurements."], "members": [{"member": "F", "note": "Back bonds broken in the cell: 0. Added atoms that lie beneath a neighbour, other than H on N, O or a halogen: 3. Still whole: 0 of the 8 HF.", "r²SCAN+rVV10": -2.34, "RPBE": -1.54, "rev-vdW-DF2": -2.06, "HSE06": -2.02}, {"member": "Cl", "note": "Back bonds broken in the cell: 10 (3 of them to the starting surface's bridging OH, NHₓ or F). Added atoms that lie beneath a neighbour, other than H on N, O or a halogen: 0. Still whole: 0 of the 8 HCl. New bonds among the surface's own atoms: 7 Y–O. Formed, and still on the surface: 2 H₂O.", "r²SCAN+rVV10": -2.19, "RPBE": -1.36, "rev-vdW-DF2": -1.93, "HSE06": -1.88}], "agreement": {"margin": 0.03, "all methods": {"on_each_member's_sign": {"agree": 2, "disagree": 0}, "on_each_pair's_order": {"agree": 1, "disagree": 0}}, "RPBE against r²SCAN+rVV10": {"on_each_member's_sign": {"agree": 2, "disagree": 0}, "on_each_pair's_order": {"agree": 1, "disagree": 0}, "mean_difference": 0.815, "mean_absolute_difference_as_percent_of_the_mean_size": 36.0, "mean_absolute_difference_in_changes_between_members_as_percent_of_their_mean_size": 20.0}, "rev-vdW-DF2 against r²SCAN+rVV10": {"on_each_member's_sign": {"agree": 2, "disagree": 0}, "on_each_pair's_order": {"agree": 1, "disagree": 0}, "mean_difference": 0.27, "mean_absolute_difference_as_percent_of_the_mean_size": 11.9, "mean_absolute_difference_in_changes_between_members_as_percent_of_their_mean_size": 13.3}, "HSE06 against r²SCAN+rVV10": {"on_each_member's_sign": {"agree": 2, "disagree": 0}, "on_each_pair's_order": {"agree": 1, "disagree": 0}, "mean_difference": 0.315, "mean_absolute_difference_as_percent_of_the_mean_size": 13.9, "mean_absolute_difference_in_changes_between_members_as_percent_of_their_mean_size": 6.7}}}, {"quantity": "the rise of the vacuum level over the slab's inside, in eV", "methods_and_checks": ["r²SCAN+rVV10, on the lowest structures that a search on learned potentials and DFT's relaxations found. A mean or a change counts from the starting surface. RPBE, rev-vdW-DF2 and HSE06 are single points on the r²SCAN+rVV10 structures and lattice, and of those only rev-vdW-DF2 has dispersion. The cell keeps the untreated lattice, so a modified layer can be strained. Energies have no zero-point, thermal or spin–orbit terms, and none is a barrier. These values haven't been checked against measurements. A rebuilt layer's shift of levels depends on the structure that its search ended in, which all the methods share. In 76 such layers a second search moved it by a mean 22% (0.24 eV) in r²SCAN+rVV10, and by up to 2 eV, with a change of sign. It moved 78 plain overlayers' shifts by a mean 4%, and seven of those by 0.05 to 0.5 eV."], "members": [{"member": "F", "r²SCAN+rVV10": -0.15, "RPBE": -0.09, "rev-vdW-DF2": -0.15, "HSE06": -0.15}, {"member": "Cl", "r²SCAN+rVV10": 1.01, "RPBE": 1.04, "rev-vdW-DF2": 0.95, "HSE06": 1.03}], "agreement": {"margin": 0.03, "all methods": {"on_each_member's_sign": {"agree": 2, "disagree": 0}, "on_each_pair's_order": {"agree": 1, "disagree": 0}}, "RPBE against r²SCAN+rVV10": {"on_each_member's_sign": {"agree": 2, "disagree": 0}, "on_each_pair's_order": {"agree": 1, "disagree": 0}, "mean_difference": 0.045, "mean_absolute_difference_as_percent_of_the_mean_size": 7.8, "mean_absolute_difference_in_changes_between_members_as_percent_of_their_mean_size": 2.6}, "rev-vdW-DF2 against r²SCAN+rVV10": {"on_each_member's_sign": {"agree": 2, "disagree": 0}, "on_each_pair's_order": {"agree": 1, "disagree": 0}, "mean_difference": -0.03, "mean_absolute_difference_as_percent_of_the_mean_size": 5.2, "mean_absolute_difference_in_changes_between_members_as_percent_of_their_mean_size": 5.2}, "HSE06 against r²SCAN+rVV10": {"on_each_member's_sign": {"agree": 2, "disagree": 0}, "on_each_pair's_order": {"agree": 1, "disagree": 0}, "mean_difference": 0.01, "mean_absolute_difference_as_percent_of_the_mean_size": 1.7, "mean_absolute_difference_in_changes_between_members_as_percent_of_their_mean_size": 1.7}}}, {"quantity": "the energy to take off YX₃(g), in eV", "methods_and_checks": ["r²SCAN+rVV10. Each value is one local removal from the lowest structure that a search found, with ligands from within 5 Å. What stays behind was only relaxed, so a value is an upper bound, and can jump by several eV between members with the atom that was within reach and how well its hole heals. All the methods share those structures, so their agreement doesn't make such a jump a trend in etching. None has been checked against a measurement. RPBE, rev-vdW-DF2 and HSE06 are single points on the r²SCAN+rVV10 structures and lattice, and of those only rev-vdW-DF2 has dispersion. The cell keeps the untreated lattice, so a modified layer can be strained. Energies have no zero-point, thermal or spin–orbit terms, and none is a barrier."], "members": [{"member": "F", "note": "Bonds cut: 6 Y–O and 5 Y–F. It had 1 of its 3 ligands, and took 2 from other atoms.", "r²SCAN+rVV10": 6.54, "RPBE": 3.51, "rev-vdW-DF2": 5.7, "HSE06": 5.28}, {"member": "Cl", "note": "Bonds cut: 6 Y–O and 7 Y–Cl. It had none of its 3 ligands, and took 3 from other atoms.", "r²SCAN+rVV10": 7.3, "RPBE": 4.45, "rev-vdW-DF2": 6.64, "HSE06": 6.01}], "agreement": {"margin": 0.03, "all methods": {"on_each_member's_sign": {"agree": 2, "disagree": 0}, "on_each_pair's_order": {"agree": 1, "disagree": 0}}, "RPBE against r²SCAN+rVV10": {"on_each_member's_sign": {"agree": 2, "disagree": 0}, "on_each_pair's_order": {"agree": 1, "disagree": 0}, "mean_difference": -2.94, "mean_absolute_difference_as_percent_of_the_mean_size": 42.5, "mean_absolute_difference_in_changes_between_members_as_percent_of_their_mean_size": 23.7}, "rev-vdW-DF2 against r²SCAN+rVV10": {"on_each_member's_sign": {"agree": 2, "disagree": 0}, "on_each_pair's_order": {"agree": 1, "disagree": 0}, "mean_difference": -0.75, "mean_absolute_difference_as_percent_of_the_mean_size": 10.8, "mean_absolute_difference_in_changes_between_members_as_percent_of_their_mean_size": 23.7}, "HSE06 against r²SCAN+rVV10": {"on_each_member's_sign": {"agree": 2, "disagree": 0}, "on_each_pair's_order": {"agree": 1, "disagree": 0}, "mean_difference": -1.27, "mean_absolute_difference_as_percent_of_the_mean_size": 18.4, "mean_absolute_difference_in_changes_between_members_as_percent_of_their_mean_size": 3.9}}}, {"quantity": "the energy to take off H₂O(g), in eV", "methods_and_checks": ["r²SCAN+rVV10. Each value is one local removal from the lowest structure that a search found, with ligands from within 5 Å. What stays behind was only relaxed, so a value is an upper bound, and can jump by several eV between members with the atom that was within reach and how well its hole heals. All the methods share those structures, so their agreement doesn't make such a jump a trend in etching. None has been checked against a measurement. RPBE, rev-vdW-DF2 and HSE06 are single points on the r²SCAN+rVV10 structures and lattice, and of those only rev-vdW-DF2 has dispersion. The cell keeps the untreated lattice, so a modified layer can be strained. Energies have no zero-point, thermal or spin–orbit terms, and none is a barrier."], "members": [{"member": "F", "note": "Bonds cut: 3 Y–O and 1 O–H. It had 1 of its 2 ligands, and took 1 from other atoms.", "r²SCAN+rVV10": 1.49, "RPBE": 0.74, "rev-vdW-DF2": 1.29, "HSE06": 1.22}, {"member": "Cl", "note": "Bonds cut: none. It had 2 of its 2 ligands already.", "r²SCAN+rVV10": 0.63, "RPBE": 0.34, "rev-vdW-DF2": 0.59, "HSE06": 0.48}], "agreement": {"margin": 0.03, "all methods": {"on_each_member's_sign": {"agree": 2, "disagree": 0}, "on_each_pair's_order": {"agree": 1, "disagree": 0}}, "RPBE against r²SCAN+rVV10": {"on_each_member's_sign": {"agree": 2, "disagree": 0}, "on_each_pair's_order": {"agree": 1, "disagree": 0}, "mean_difference": -0.52, "mean_absolute_difference_as_percent_of_the_mean_size": 49.1, "mean_absolute_difference_in_changes_between_members_as_percent_of_their_mean_size": 53.5}, "rev-vdW-DF2 against r²SCAN+rVV10": {"on_each_member's_sign": {"agree": 2, "disagree": 0}, "on_each_pair's_order": {"agree": 1, "disagree": 0}, "mean_difference": -0.12, "mean_absolute_difference_as_percent_of_the_mean_size": 11.3, "mean_absolute_difference_in_changes_between_members_as_percent_of_their_mean_size": 18.6}, "HSE06 against r²SCAN+rVV10": {"on_each_member's_sign": {"agree": 2, "disagree": 0}, "on_each_pair's_order": {"agree": 1, "disagree": 0}, "mean_difference": -0.21, "mean_absolute_difference_as_percent_of_the_mean_size": 19.8, "mean_absolute_difference_in_changes_between_members_as_percent_of_their_mean_size": 14.0}}}]}